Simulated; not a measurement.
{"formula": "Hf4Ni2Ga5", "space_group": "P2/m", "property": "plasma frequency and Fermi velocity", "method": {"name": "r²SCAN", "program": "The DFT code and BoltzTraP2 26.3.1", "known_error": "In our tests on 28 metals, its plasma frequencies missed the measured ones by 13% in the median and were mostly too high, most of all in the magnets Fe and FeSn, at 1.7 and 2.6 times the measured."}, "notes": ["BoltzTraP2 interpolated the bands from 795 irreducible k-points. The sums over the Fermi surface are at 300 K, without spin–orbit coupling. The plasma frequency is Drude's, unscreened. All electrons are taken to have one mean free path λ, which isn't calculated. Correlations that make electrons heavier are left out."], "structure": {"cell": {"a": 6.757, "b": 3.218, "c": 8.519, "beta": 94.09}, "sites": [["Hf", "2m", 0.2612, 0, 0.5586], ["Hf", "2m", 0.3239, 0, 0.132], ["Ni", "2n", 0.428, 0.5, 0.3629], ["Ga", "1b", 0, 0.5, 0], ["Ga", "2n", 0.0511, 0.5, 0.3135], ["Ga", "2n", 0.3257, 0.5, 0.8457]], "relaxed_in": "r²SCAN", "starting_structure": "a guess, made by putting other elements into a structure that a learned potential had relaxed, and scaling its cell"}, "values": {"plasma_frequency_eV": 3.79, "rms_fermi_velocity_1e5_m_per_s": 4.61, "resistivity_times_mean_free_path_1e-16_ohm_m2": 16.7, "lowest_plasma_frequency_eV": 2.99, "highest_plasma_frequency_eV": 4.74, "resistivity_times_mean_free_path_along_best_axis_1e-16_ohm_m2": 11.3, "resistivity_times_mean_free_path_along_worst_axis_1e-16_ohm_m2": 24.5}, "ground_state": {"method": "r²SCAN", "program": "dft", "energy_above_hull_meV_per_atom": 108, "magnetic_order": "none"}, "notes_on_the_results": {"notes": ["The plasma frequency is 4.74 eV along b, 3.43 at 21° from a and 2.99 at 15° from [101], with a root mean square of 3.79. On their own k-mesh, these sums have 0.43 states per eV and atom at the Fermi level.", "The resistivity times λ is 11.3 × 10⁻¹⁶ Ω m² along b, 19.7 at 24° from [10−1] and 24.5 at 11° from [101], with a harmonic mean of 16.7."]}, "run_times": {"this_property": ["r²SCAN single point with band energies, 5 runs (11 atoms, 240 k-points): from 16 s (bands at 116 k-points) to 62 s (bands at 795 k-points) on 16 vCPUs, summing to 2.5 min.", "BoltzTraP2, band interpolation and Boltzmann transport, 3 runs (11 atoms): from 4 s (7 bands, 116 irreducible k-points) to 7 s (8 bands, 795 irreducible k-points) on 4 vCPUs (AMD EPYC), summing to 16 s.", "Together these used 42 vCPU-minutes."]}}